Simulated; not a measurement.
{"material": "Fdd2 Ba₃P₄(110) on R-3m CuFeO₂(01-12)", "family": "junctions of semiconductors and insulators", "design": {"substrate": "CuFeO2", "film": "Ba3P4", "fit": 1}, "method": "One abrupt interface between two stoichiometric slabs in vacuum, at 0 K, with the film strained to the substrate. Indices are on the axes of each space group's standard setting. Each crystal was relaxed beforehand in r²SCAN+rVV10 in VASP. The learned potential PET-MAD ranked its faces and endings, and with D3 chose the arrangement, and but for magnetic metals and some other magnets set the film's thinning and inner displacements and each slab's far face, which DFT holds as they are. r²SCAN+rVV10 in our DFT code (PAW, 480 eV, dipole correction) relaxed up to 6 Å on each side of the interface, and the same atoms of each slab alone, for up to three pairs of endings. The values are those of the pair with the highest work of separation less the cost of its two cuts, which is the potential's less what the bare slabs gain in DFT. Band edges are those of the unstrained bulk crystals in HSE06, plus any spin–orbit shift from r²SCAN in VASP, lined up by the atoms' potentials in each slab's middle, and followed to the interface along any field there.", "check_against_measurements": {"summary": "The valence offsets were compared with published measurements on 103 pairs, whatever face was measured, and the conduction offsets on 40, many of them derived from measured gaps. They were 0.91 and 0.93 eV off (root mean square). Half of the valence offsets were within 0.38 eV, but 19 missed by over 1 eV, and the worst by 3.9 eV. Sorted afterwards, those with a face that is said to be made neutral by a partly filled plane, or with a warning of a field, did no better than predicting no change, and those with a gap of over 6 eV were about 1.2 eV off. The work and the dipole are unchecked. About a fifth of the library was added after this comparison: most of its magnets, ordered alloys and semimetals, every crystal of over 24 atoms, and those with Pr, Nd or a noble gas.", "properties": {"valence offset": {"bar": "missed, with a mean error in a change of 0.92 eV, against a bar of 0.35 and 1.76 for predicting no change", "least_change_taken_as_resolved": "0.95 eV"}, "conduction offset": {"bar": "missed, with a mean error in a change of 0.70 eV, against a bar of 0.35 and 1.42 for predicting no change", "least_change_taken_as_resolved": "0.95 eV"}}}, "known_limit": "Our DFT code often warns that a k-mesh, which is shifted off Γ, lacks the crystal's symmetry. For 107 bulk crystals with that warning, the HSE06 gaps were within 0.1 eV of VASP's. Its effect on the slabs is untested.", "warnings": ["HSE06 can miss a magnet's gap by over 1 eV. It makes those of iron(III)'s and chromium(III)'s oxides too wide, and those of manganese(II)'s compounds too narrow.", "Nothing tests how far the two crystals would react in time, or whether this interface could be grown. Other faces, endings or oxygen contents can give very different values."], "caution": "Some of these results are doubtful; see the notes after them.", "substrate": {"formula": "CuFeO2", "space_group": "R-3m", "lattice_lengths_A": [3.002, 3.002, 17.233], "face": "(01-12)", "cells_in_the_ending": 1, "outer_planes_before_relaxing": "O₂, Cu₂Fe₂ at 0.5 Å, O₂ at 1.1 Å, O₂ at 2.5 Å", "on_the_relaxed_bare_face": "each element's outermost atom lies at a depth of 0.0 Å for O, 0.5 Å for Fe and 0.6 Å for Cu", "hse06_gap_eV": 1.72, "r2scan_rvv10_gap_without_spin_orbit_coupling_eV": 0.54, "spin_orbit_coupling_included": false, "bare_ionisation_energy_eV": 5.77, "bare_electron_affinity_eV": 4.06}, "film": {"formula": "Ba3P4", "space_group": "Fdd2", "lattice_lengths_A": [14.824, 18.217, 6.184], "face": "(110)", "cells_in_the_ending": 1, "outer_planes_before_relaxing": "P, Ba₂ at 0.7 Å, P₃ at 1.8 Å, Ba₂ at 2.6 Å", "on_the_relaxed_bare_face": "each element's outermost atom lies at a depth of 0.0 Å for P and 0.7 Å for Ba", "note": "The lattice lengths are the unstrained crystal's, and the bare levels the strained film's.", "hse06_gap_eV": 1.07, "r2scan_rvv10_gap_without_spin_orbit_coupling_eV": 0.64, "spin_orbit_coupling_included": true, "bare_ionisation_energy_eV": 3.46, "bare_electron_affinity_eV": 2.39}, "fit": "1 cell of Ba₃P₄(110) on 2 of CuFeO₂(01-12), with [001] along [2-1-10], in 72.0 Å² and 200 atoms; the film is strained by +2.2% and −2.9% in the plane and +0.5% along its normal", "values": {"valence_offset_eV": 0.72, "conduction_offset_eV": 0.07, "work_of_separation_J_per_m2": 0.98, "shortest_distance_across_A": 2.46, "interface_dipole_eV": -1.6, "alignment": "between types I and II, as the two conduction edges are nearly level"}, "standard_errors": {}, "definitions": {"valence_offset_eV": "The film's valence edge less the substrate's.", "conduction_offset_eV": "The film's conduction edge less the substrate's.", "work_of_separation_J_per_m2": "The energy to part the interface into two relaxed slabs, with the film still strained.", "shortest_distance_across_A": "The shortest distance between an atom of the substrate and one of the film.", "interface_dipole_eV": "How far joining raises the film's levels against the substrate's, from where a common vacuum level puts them."}, "search": ["the learned potential PET-MAD, with D3's dispersion, relaxed 32 placings, and has a work of separation of 0.91 J/m² for this one", "CuFeO₂ ends, before relaxing and in one cell of its face, in O₂, Cu₂Fe₂ at 0.5 Å, O₂ at 1.1 Å, O₂ at 2.5 Å", "Ba₃P₄ ends, before relaxing and in one cell of its face, in P, Ba₂ at 0.7 Å, P₃ at 1.8 Å, Ba₂ at 2.6 Å", "the potential has no spin, and was given Ga in place of Fe"], "other_endings": [], "bonding": "shortest distance across 2.46 Å (P–Fe, the film's atom first); contacts within 1.17 times their covalent radii and 0.7 Å of both atoms' shortest: P–Fe 1.4 per nm² at 2.46 Å, Ba–O 5.6 per nm² at 2.55–2.98 Å", "magnetism": ["bulk CuFeO₂ is antiferromagnetic, with 4.1 µB on Fe, which came lowest from 4 collinear starts in VASP's r²SCAN before it was relaxed, though another nearly ties with it; longer and non-collinear orders weren't tried, and the real crystal's may differ", "in our DFT code's spheres, which differ from VASP's, its magnetic atoms nearest the interface have 3.7 µB on Fe, against 3.7 µB on Fe at the bare face; inside the slab they have 3.9 µB on Fe", "CuFeO₂'s cells are counted as magnetic ones, and its slab's moments needn't cancel", "CuFeO₂'s edges leave out spin–orbit coupling", "with spins started as in the bulk, the joined cell has 0.2 µB, and its parts 0.0"], "moments_of_the_structures_atoms_bohr_magnetons": [-0.3, 0.3, -0.01, 3.73, 0.01, -3.73, -0.28, 0.28, -0.33, 0.33, 0.01, 3.88, -0.01, -3.88, -0.3, 0.3, -0.3, 0.3, -0.0, 3.86, 0.0, -3.86, -0.29, 0.29, -0.29, 0.29, -0.0, 3.9, 0.0, -3.9, -0.3, 0.3, -0.3, 0.3, -0.0, 3.9, 0.0, -3.9, -0.3, 0.3, -0.3, 0.29, -0.0, 3.9, -0.0, -3.9, -0.3, 0.3, -0.29, 0.29, -0.01, 3.9, -0.0, -3.89, -0.3, 0.29, -0.29, 0.29, -0.02, 3.86, -0.01, -3.85, -0.32, 0.29, -0.27, 0.29, -0.01, 3.73, -0.02, -3.73, -0.28, 0.2, -0.3, 0.3, -0.01, 3.73, 0.01, -3.73, -0.28, 0.28, -0.33, 0.33, 0.01, 3.88, -0.01, -3.88, -0.3, 0.3, -0.3, 0.3, -0.0, 3.86, 0.0, -3.86, -0.29, 0.29, -0.29, 0.29, -0.0, 3.9, 0.0, -3.9, -0.3, 0.3, -0.3, 0.3, -0.0, 3.9, 0.0, -3.9, -0.3, 0.3, -0.3, 0.29, -0.0, 3.9, -0.0, -3.9, -0.3, 0.29, -0.29, 0.29, -0.01, 3.89, -0.0, -3.89, -0.3, 0.3, -0.29, 0.28, -0.02, 3.88, -0.0, -3.84, -0.32, 0.31, -0.26, 0.28, 0.0, 3.74, -0.01, -3.71, -0.22, 0.24, 0.0, 0.0, 0.0, 0.0, -0.0, 0.0, 0.0, 0.0, 0.0, -0.0, 0.0, -0.0, 0.0, 0.0, 0.0, -0.0, -0.0, 0.0, -0.0, 0.0, -0.0, 0.0, -0.0, -0.0, 0.0, 0.0, -0.0, 0.0, -0.0, 0.0, 0.0, -0.0, 0.0, 0.0, 0.0, -0.0, 0.0, 0.0, -0.0, -0.0, 0.0, -0.0, 0.01, -0.0, 0.0, 0.02, -0.0, -0.0, -0.0, 0.01, -0.0, -0.02, 0.02, 0.0, 0.0, 0.1], "structure": {"cell_A": [[6.003, 0.0, 0.0], [0.0, 12.0, 0.0], [0.0, 0.0, 60.48]], "symbols": "O O Cu Fe Cu Fe O O O O Cu Fe Cu Fe O O O O Cu Fe Cu Fe O O O O Cu Fe Cu Fe O O O O Cu Fe Cu Fe O O O O Cu Fe Cu Fe O O O O Cu Fe Cu Fe O O O O Cu Fe Cu Fe O O O O Cu Fe Cu Fe O O O O Cu Fe Cu Fe O O O O Cu Fe Cu Fe O O O O Cu Fe Cu Fe O O O O Cu Fe Cu Fe O O O O Cu Fe Cu Fe O O O O Cu Fe Cu Fe O O O O Cu Fe Cu Fe O O O O Cu Fe Cu Fe O O O O Cu Fe Cu Fe O O P Ba Ba P P P Ba Ba P P P Ba Ba P P Ba Ba P P P Ba Ba P P P Ba Ba P P Ba Ba P P P Ba Ba P P P Ba Ba P P Ba Ba P P P Ba Ba P P P Ba Ba P", "substrate_atoms": 144, "positions_from_the_learned_potential_A": [[1.5, 4.73, 7.81], [1.5, 10.73, 7.81], [1.5, 8.95, 8.37], [3.0, 11.74, 8.38], [1.5, 2.95, 8.37], [3.0, 5.74, 8.38], [1.5, 7.11, 8.74], [1.5, 1.11, 8.74], [3.0, 5.5, 10.29], [3.0, 11.5, 10.29], [3.0, 9.72, 10.79], [1.5, 0.74, 10.72], [3.0, 3.72, 10.79], [1.5, 6.73, 10.72], [3.0, 7.93, 11.25], [3.0, 1.93, 11.25], [1.5, 6.24, 12.64], [1.5, 0.24, 12.64], [1.5, 10.49, 13.17], [3.0, 1.5, 13.17], [1.5, 4.49, 13.17], [3.0, 7.49, 13.17], [1.5, 8.75, 13.69], [1.5, 2.75, 13.69], [3.0, 6.99, 15.13], [3.0, 0.99, 15.13], [3.0, 11.25, 15.66], [1.5, 2.25, 15.66], [3.0, 5.25, 15.66], [1.5, 8.25, 15.66], [3.0, 9.5, 16.18], [3.0, 3.5, 16.18], [1.5, 7.74, 17.62], [1.5, 1.74, 17.62], [1.5, 12.0, 18.14], [3.0, 3.0, 18.14], [1.5, 6.0, 18.14], [3.0, 9.0, 18.14], [1.5, 10.25, 18.67], [1.5, 4.25, 18.67], [3.0, 8.49, 20.11], [3.0, 2.49, 20.11], [3.0, 0.75, 20.63], [1.5, 3.75, 20.63], [3.0, 6.75, 20.63], [1.5, 9.75, 20.63], [3.0, 11.0, 21.16], [3.0, 5.0, 21.16], [1.5, 9.24, 22.6], [1.5, 3.24, 22.6], [1.5, 1.5, 23.12], [3.0, 4.5, 23.12], [1.5, 7.5, 23.12], [3.0, 10.5, 23.12], [1.51, 11.7, 23.63], [1.5, 5.7, 23.63], [3.01, 10.01, 25.06], [2.99, 4.03, 25.04], [3.03, 2.24, 25.49], [1.49, 5.25, 25.57], [2.99, 8.22, 25.59], [1.52, 11.23, 25.54], [3.03, 0.45, 25.99], [2.98, 6.43, 26.12], [1.51, 10.83, 27.52], [1.39, 4.8, 27.47], [1.51, 3.0, 28.0], [5.94, 6.19, 27.9], [1.43, 8.98, 27.77], [0.08, 0.19, 27.93], [1.62, 1.18, 28.54], [1.42, 7.26, 28.46], [4.5, 4.73, 7.81], [4.5, 10.73, 7.81], [4.5, 8.95, 8.37], [6.0, 11.74, 8.38], [4.5, 2.95, 8.37], [6.0, 5.74, 8.38], [4.5, 7.11, 8.74], [4.5, 1.11, 8.74], [0.0, 5.5, 10.29], [0.0, 11.5, 10.29], [0.0, 9.72, 10.79], [4.5, 0.74, 10.72], [0.0, 3.72, 10.79], [4.5, 6.73, 10.72], [0.0, 7.93, 11.25], [0.0, 1.93, 11.25], [4.5, 6.24, 12.64], [4.5, 0.24, 12.64], [4.5, 10.49, 13.17], [6.0, 1.5, 13.17], [4.5, 4.49, 13.17], [6.0, 7.49, 13.17], [4.5, 8.75, 13.69], [4.5, 2.75, 13.69], [6.0, 6.99, 15.13], [6.0, 0.99, 15.13], [6.0, 11.25, 15.66], [4.5, 2.25, 15.66], [6.0, 5.25, 15.66], [4.5, 8.25, 15.66], [6.0, 9.5, 16.18], [6.0, 3.5, 16.18], [4.5, 7.74, 17.62], [4.5, 1.74, 17.62], [4.5, 12.0, 18.14], [6.0, 3.0, 18.14], [4.5, 6.0, 18.14], [6.0, 9.0, 18.14], [4.5, 10.25, 18.67], [4.5, 4.25, 18.67], [6.0, 8.49, 20.11], [6.0, 2.49, 20.11], [6.0, 0.75, 20.63], [4.5, 3.75, 20.63], [6.0, 6.75, 20.63], [4.5, 9.75, 20.63], [6.0, 11.0, 21.16], [6.0, 5.0, 21.16], [4.5, 9.24, 22.6], [4.5, 3.24, 22.6], [4.5, 1.5, 23.12], [6.0, 4.5, 23.12], [4.5, 7.5, 23.12], [6.0, 10.5, 23.12], [4.51, 11.69, 23.63], [4.49, 5.7, 23.63], [0.01, 10.04, 25.05], [5.99, 4.04, 25.03], [5.99, 2.26, 25.51], [4.47, 5.25, 25.56], [6.0, 8.25, 25.5], [4.52, 11.21, 25.55], [0.02, 0.46, 26.02], [5.97, 6.49, 26.0], [4.53, 10.81, 27.54], [4.55, 4.8, 27.5], [4.61, 2.97, 27.84], [2.97, 5.93, 28.12], [4.49, 8.95, 27.9], [3.05, 0.12, 27.86], [4.56, 1.19, 28.5], [4.44, 7.2, 28.58], [5.44, 1.76, 52.67], [5.32, 10.71, 51.92], [0.66, 4.54, 51.94], [0.74, 1.42, 50.95], [3.81, 5.65, 50.99], [5.1, 7.47, 51.06], [2.14, 7.95, 49.77], [3.68, 2.19, 50.12], [5.13, 8.93, 49.23], [3.69, 10.65, 49.28], [0.65, 2.84, 49.1], [0.71, 11.71, 48.14], [5.21, 5.71, 48.07], [5.27, 2.48, 47.4], [2.26, 6.56, 46.92], [2.21, 3.31, 46.26], [3.71, 9.39, 46.16], [3.62, 6.22, 45.21], [0.77, 10.38, 45.17], [2.13, 0.15, 45.14], [5.15, 0.92, 44.27], [0.64, 6.91, 44.27], [2.12, 1.68, 43.4], [0.77, 3.45, 43.37], [3.62, 7.61, 43.34], [3.72, 4.44, 42.38], [2.21, 10.52, 42.28], [2.26, 7.26, 41.62], [5.27, 11.34, 41.14], [5.21, 8.09, 40.48], [0.71, 2.17, 40.38], [0.62, 11.0, 39.43], [3.77, 3.16, 39.39], [5.13, 4.93, 39.37], [2.15, 5.7, 38.49], [3.64, 11.69, 38.49], [5.12, 6.46, 37.62], [3.77, 8.23, 37.59], [0.62, 0.39, 37.56], [0.72, 9.22, 36.61], [5.21, 3.3, 36.5], [5.27, 0.04, 35.85], [2.24, 4.07, 35.37], [2.21, 0.85, 34.71], [3.66, 6.89, 34.61], [3.64, 3.74, 33.67], [0.67, 7.89, 33.49], [2.05, 9.63, 33.56], [5.06, 10.54, 33.0], [0.65, 4.38, 32.64], [1.99, 11.14, 31.81], [0.67, 0.91, 31.99], [3.73, 5.13, 31.87], [3.57, 1.87, 30.86], [2.51, 7.93, 30.72], [2.39, 4.7, 30.16]], "relaxed_positions_A": [[1.5, 4.73, 7.81], [1.5, 10.73, 7.81], [1.5, 8.95, 8.37], [3.0, 11.74, 8.38], [1.5, 2.95, 8.37], [3.0, 5.74, 8.38], [1.5, 7.11, 8.74], [1.5, 1.11, 8.74], [3.0, 5.5, 10.29], [3.0, 11.5, 10.29], [3.0, 9.72, 10.79], [1.5, 0.74, 10.72], [3.0, 3.72, 10.79], [1.5, 6.73, 10.72], [3.0, 7.93, 11.25], [3.0, 1.93, 11.25], [1.5, 6.24, 12.64], [1.5, 0.24, 12.64], [1.5, 10.49, 13.17], [3.0, 1.5, 13.17], [1.5, 4.49, 13.17], [3.0, 7.49, 13.17], [1.5, 8.75, 13.69], [1.5, 2.75, 13.69], [3.0, 6.99, 15.13], [3.0, 0.99, 15.13], [3.0, 11.25, 15.66], [1.5, 2.25, 15.66], [3.0, 5.25, 15.66], [1.5, 8.25, 15.66], [3.0, 9.5, 16.18], [3.0, 3.5, 16.18], [1.5, 7.74, 17.62], [1.5, 1.74, 17.62], [1.5, 12.0, 18.14], [3.0, 3.0, 18.14], [1.5, 6.0, 18.14], [3.0, 9.0, 18.14], [1.5, 10.25, 18.67], [1.5, 4.25, 18.67], [3.0, 8.49, 20.11], [3.0, 2.49, 20.11], [3.0, 0.75, 20.63], [1.5, 3.75, 20.63], [3.0, 6.75, 20.63], [1.5, 9.75, 20.63], [3.0, 11.0, 21.16], [3.0, 5.0, 21.16], [1.5, 9.24, 22.6], [1.5, 3.24, 22.6], [1.5, 1.5, 23.12], [3.0, 4.5, 23.12], [1.5, 7.5, 23.12], [3.0, 10.5, 23.12], [1.51, 11.76, 23.64], [1.5, 5.76, 23.63], [3.02, 9.97, 25.09], [2.99, 3.99, 25.07], [3.03, 2.25, 25.53], [1.49, 5.25, 25.61], [2.99, 8.22, 25.61], [1.52, 11.23, 25.58], [3.04, 0.51, 26.03], [2.98, 6.48, 26.12], [1.52, 10.81, 27.59], [1.39, 4.77, 27.54], [1.52, 3.01, 28.06], [5.95, 6.21, 27.99], [1.43, 9.0, 27.8], [0.1, 0.22, 28.01], [1.65, 1.25, 28.6], [1.43, 7.32, 28.5], [4.5, 4.73, 7.81], [4.5, 10.73, 7.81], [4.5, 8.95, 8.37], [6.0, 11.74, 8.38], [4.5, 2.95, 8.37], [6.0, 5.74, 8.38], [4.5, 7.11, 8.74], [4.5, 1.11, 8.74], [0.0, 5.5, 10.29], [0.0, 11.5, 10.29], [0.0, 9.72, 10.79], [4.5, 0.74, 10.72], [0.0, 3.72, 10.79], [4.5, 6.73, 10.72], [0.0, 7.93, 11.25], [0.0, 1.93, 11.25], [4.5, 6.24, 12.64], [4.5, 0.24, 12.64], [4.5, 10.49, 13.17], [6.0, 1.5, 13.17], [4.5, 4.49, 13.17], [6.0, 7.49, 13.17], [4.5, 8.75, 13.69], [4.5, 2.75, 13.69], [6.0, 6.99, 15.13], [6.0, 0.99, 15.13], [6.0, 11.25, 15.66], [4.5, 2.25, 15.66], [6.0, 5.25, 15.66], [4.5, 8.25, 15.66], [6.0, 9.5, 16.18], [6.0, 3.5, 16.18], [4.5, 7.74, 17.62], [4.5, 1.74, 17.62], [4.5, 12.0, 18.14], [6.0, 3.0, 18.14], [4.5, 6.0, 18.14], [6.0, 9.0, 18.14], [4.5, 10.25, 18.67], [4.5, 4.25, 18.67], [6.0, 8.49, 20.11], [6.0, 2.49, 20.11], [6.0, 0.75, 20.63], [4.5, 3.75, 20.63], [6.0, 6.75, 20.63], [4.5, 9.75, 20.63], [6.0, 11.0, 21.16], [6.0, 5.0, 21.16], [4.5, 9.24, 22.6], [4.5, 3.24, 22.6], [4.5, 1.5, 23.12], [6.0, 4.5, 23.12], [4.5, 7.5, 23.12], [6.0, 10.5, 23.12], [4.51, 11.75, 23.65], [4.49, 5.76, 23.63], [0.02, 9.99, 25.08], [5.99, 4.0, 25.06], [6.0, 2.26, 25.56], [4.47, 5.25, 25.6], [5.99, 8.25, 25.54], [4.53, 11.19, 25.61], [0.03, 0.52, 26.07], [5.96, 6.53, 26.05], [4.54, 10.77, 27.63], [4.55, 4.78, 27.58], [4.61, 2.97, 27.87], [2.97, 5.92, 28.15], [4.5, 8.96, 27.97], [3.06, 0.1, 27.92], [4.56, 1.25, 28.54], [4.39, 7.25, 28.66], [5.43, 1.72, 52.7], [5.3, 10.67, 51.95], [0.64, 4.5, 51.97], [0.73, 1.38, 50.99], [3.8, 5.61, 51.02], [5.09, 7.43, 51.09], [2.13, 7.91, 49.8], [3.67, 2.15, 50.16], [5.12, 8.89, 49.27], [3.68, 10.61, 49.31], [0.64, 2.79, 49.13], [0.69, 11.67, 48.17], [5.19, 5.67, 48.11], [5.25, 2.44, 47.43], [2.25, 6.52, 46.95], [2.2, 3.27, 46.29], [3.7, 9.34, 46.19], [3.61, 6.18, 45.24], [0.75, 10.34, 45.2], [2.11, 0.11, 45.18], [5.13, 0.88, 44.3], [0.63, 6.87, 44.3], [2.11, 1.64, 43.43], [0.76, 3.41, 43.4], [3.61, 7.57, 43.37], [3.7, 4.4, 42.42], [2.2, 10.48, 42.31], [2.25, 7.22, 41.66], [5.25, 11.3, 41.17], [5.2, 8.05, 40.51], [0.7, 2.12, 40.41], [0.61, 10.96, 39.46], [3.76, 3.12, 39.42], [5.11, 4.89, 39.4], [2.13, 5.66, 38.52], [3.63, 11.65, 38.52], [5.11, 6.42, 37.66], [3.76, 8.19, 37.62], [0.61, 0.35, 37.59], [0.7, 9.18, 36.64], [5.2, 3.26, 36.53], [5.25, 0.0, 35.88], [2.23, 4.05, 35.43], [2.19, 0.84, 34.72], [3.65, 6.87, 34.63], [3.62, 3.71, 33.72], [0.68, 7.89, 33.51], [2.06, 9.63, 33.58], [5.07, 10.53, 32.98], [0.64, 4.39, 32.7], [1.99, 11.14, 31.83], [0.66, 0.91, 31.97], [3.71, 5.07, 31.89], [3.54, 1.87, 30.83], [2.53, 7.95, 30.71], [2.35, 4.73, 30.21]], "largest_force_eV_per_A": 0.058}, "notes_on_the_results": {"warnings": ["The slab of Ba₃P₄ carries a field, by which its levels are put 0.15 eV higher at the interface than in its middle. The values are less sure for that."]}, "run_times": ["structure search with the learned potential PET-MAD and D3 (200 atoms): 431 s on 16 vCPUs (AMD EPYC).", "r²SCAN+rVV10 potentials and edges of a bulk crystal in our DFT code, 2 runs (8 to 14 atoms): 10 to 18 s each on 16 vCPUs (Intel Xeon).", "HSE06 band edges of a bulk crystal in our DFT code, 2 runs (8 to 14 atoms): 15 to 19 s each on 16 vCPUs (AMD EPYC).", "r²SCAN+rVV10 relaxation of a slab in our DFT code (200 atoms): 1,852 s on 60 vCPUs (Intel Xeon).", "r²SCAN+rVV10 single point of a slab in our DFT code (200 atoms): 627 s on 60 vCPUs (Intel Xeon).", "r²SCAN+rVV10 relaxation of a slab in our DFT code, 2 runs (56 to 144 atoms): 80 to 983 s each on 16 vCPUs (Intel Xeon).", "r²SCAN+rVV10 single point of a slab in our DFT code, 2 runs (56 to 144 atoms): 43 to 359 s each on 16 vCPUs (Intel Xeon)."]}